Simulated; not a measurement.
{"series": "Ordered monolayers: R–SH → RS* + H*; bare rutile TiO₂(110); 2.09 molecules per nm²", "what_changes": "the tail", "about": "These values are gathered from the members' own records, and the series may have further members that aren't given here. A pair of members is compared in the methods that have both. The methods disagree on it if two put it in opposite orders, each by more than any stated margin, and it's otherwise too close to tell if one is within that margin. Signs are counted likewise. A percentage is null where the mean size is within the margin. Agreement between methods doesn't show that they're right.", "quantities": [{"quantity": "the energy of the equation, per molecule, in eV", "methods_and_checks": ["Plane-wave PAW DFT in VASP 6.6.1, at 0 K with no vibrations. rev-vdW-DF2 relaxed the structures, and r²SCAN+rVV10, optB88-vdW and BEEF-vdW are single points on those. These calculations missed our marks against measured monolayers, as their changes of work function are off by 69 to 87%, mostly too negative, and their energies are unchecked. A second, harder search of 55 random layers found a packing over 0.1 eV lower for 3 of them, by up to 0.3 eV (16%). It moved their changes of work function, which depend strongly on the packing, by about 0.14 eV (12%) on average, and by up to 1.6 eV."], "members": [{"member": "R = 1H,1H,2H,2H-perfluorohexyl", "rev-vdW-DF2": -1.37, "r²SCAN+rVV10": -1.57, "optB88-vdW": -1.68}, {"member": "R = pentafluorophenyl", "rev-vdW-DF2": -1.29, "r²SCAN+rVV10": -1.57, "optB88-vdW": -1.55}, {"member": "R = 1H,1H,2H,2H-perfluorodecyl", "rev-vdW-DF2": -1.59, "r²SCAN+rVV10": -1.89, "optB88-vdW": -2.12, "BEEF-vdW": -1.41}]}, {"quantity": "the change of work function, in eV", "methods_and_checks": ["Plane-wave PAW DFT in VASP 6.6.1, at 0 K with no vibrations. rev-vdW-DF2 relaxed the structures, and r²SCAN+rVV10, optB88-vdW and BEEF-vdW are single points on those. These calculations missed our marks against measured monolayers, as their changes of work function are off by 69 to 87%, mostly too negative, and their energies are unchecked. A second, harder search of 55 random layers found a packing over 0.1 eV lower for 3 of them, by up to 0.3 eV (16%). It moved their changes of work function, which depend strongly on the packing, by about 0.14 eV (12%) on average, and by up to 1.6 eV."], "members": [{"member": "R = 1H,1H,2H,2H-perfluorohexyl", "rev-vdW-DF2": 0.11, "r²SCAN+rVV10": 0.16, "optB88-vdW": 0.11, "BEEF-vdW": 0.18}, {"member": "R = pentafluorophenyl", "rev-vdW-DF2": 0.01, "r²SCAN+rVV10": 0.05, "optB88-vdW": 0.01, "BEEF-vdW": 0.08}, {"member": "R = 1H,1H,2H,2H-perfluorodecyl", "rev-vdW-DF2": -0.09, "r²SCAN+rVV10": -0.04, "optB88-vdW": -0.08, "BEEF-vdW": -0.02}], "agreement": {"margin": 0.3, "all methods": {"on_each_member's_sign": {"agree": 0, "disagree": 0, "too_close_to_tell": 3}, "on_each_pair's_order": {"agree": 0, "disagree": 0, "too_close_to_tell": 3}}, "r²SCAN+rVV10 against rev-vdW-DF2": {"on_each_member's_sign": {"agree": 0, "disagree": 0, "too_close_to_tell": 3}, "on_each_pair's_order": {"agree": 0, "disagree": 0, "too_close_to_tell": 3}, "mean_difference": 0.0467, "mean_absolute_difference_as_percent_of_the_mean_size": null, "mean_absolute_difference_in_changes_between_members_as_percent_of_their_mean_size": null}, "optB88-vdW against rev-vdW-DF2": {"on_each_member's_sign": {"agree": 0, "disagree": 0, "too_close_to_tell": 3}, "on_each_pair's_order": {"agree": 0, "disagree": 0, "too_close_to_tell": 3}, "mean_difference": 0.00333, "mean_absolute_difference_as_percent_of_the_mean_size": null, "mean_absolute_difference_in_changes_between_members_as_percent_of_their_mean_size": null}, "BEEF-vdW against rev-vdW-DF2": {"on_each_member's_sign": {"agree": 0, "disagree": 0, "too_close_to_tell": 3}, "on_each_pair's_order": {"agree": 0, "disagree": 0, "too_close_to_tell": 3}, "mean_difference": 0.07, "mean_absolute_difference_as_percent_of_the_mean_size": null, "mean_absolute_difference_in_changes_between_members_as_percent_of_their_mean_size": null}}}]}